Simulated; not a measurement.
{"series": "Paramagnetic pairs with Ge on a site of Y in bixbyite Y₂O₃, at the charge +1", "what_changes": "its partner (a small v is a vacancy)", "about": "These values are gathered from the members' own records, and the series may have further members that aren't given here. A pair of members is compared in the methods that have both. The methods disagree on it if two put it in opposite orders, each by more than any stated margin, and it's otherwise too close to tell if one is within that margin. Signs are counted likewise. A percentage is null where the mean size is within the margin. Agreement between methods doesn't show that they're right.", "quantities": [{"quantity": "the principal hyperfine coupling of ¹⁷O, for the shell and along the axis where it's largest in HSE06, in MHz", "methods_and_checks": ["These are calculated by DFT in VASP, in HSE06, a dielectric-dependent PBE0, r²SCAN and PBEsol, all at HSE06's static structure, with no spin–orbit coupling. Even in the hybrids, a small isotropic part can be off by tens of per cent or more for that reason, as each record's tests on radicals show. Each cell has one k-point. For the same spin density a coupling goes as 1/S. Against measured couplings, HSE06's median error in size was 7% for nuclei other than transition-metal guests' own, which passed our check, and 39% for those, which missed it: d³ and d⁵ ions were too small, and the d⁷ and d⁸ ions of Co, Ni and Cu too large."], "members": [{"member": "Ca_Y, S = 1/2", "note": "on site 1 of Y's 2 kinds (6 O at a mean 2.28 Å in the crystal) and site 2 of Y's 2 kinds (6 O at a mean 2.28 Å in the crystal)", "HSE06": -292.0, "DD-PBE0": -296.0, "r²SCAN": -320.0, "PBEsol": -207.0}, {"member": "F_O, S = 1/2", "note": "on site 2 of Y's 2 kinds (6 O at a mean 2.28 Å in the crystal); never the lowest charge", "HSE06": -109.0, "DD-PBE0": -110.0, "r²SCAN": -112.0, "PBEsol": -103.0}, {"member": "Ge_Y, S = 1/2", "note": "on site 1 of Y's 2 kinds (6 O at a mean 2.28 Å in the crystal) and site 2 of Y's 2 kinds (6 O at a mean 2.28 Å in the crystal); never the lowest charge", "HSE06": -97.0, "DD-PBE0": -98.0, "r²SCAN": -98.8, "PBEsol": -90.1}, {"member": "H_i, S = 1/2", "note": "on site 2 of Y's 2 kinds (6 O at a mean 2.28 Å in the crystal); never the lowest charge", "HSE06": -108.0, "DD-PBE0": -109.0, "r²SCAN": -112.0, "PBEsol": -101.0}, {"member": "Hf_Y, S = 1/2", "note": "on site 1 of Y's 2 kinds (6 O at a mean 2.28 Å in the crystal) and site 2 of Y's 2 kinds (6 O at a mean 2.28 Å in the crystal); never the lowest charge", "HSE06": -123.0, "DD-PBE0": -124.0, "r²SCAN": -127.0, "PBEsol": -116.0}, {"member": "N_O, S = 1/2", "note": "on site 2 of Y's 2 kinds (6 O at a mean 2.28 Å in the crystal)", "HSE06": -43.2, "DD-PBE0": -42.4, "r²SCAN": -50.4, "PBEsol": -50.4}, {"member": "Si_Y, S = 1/2", "note": "on site 1 of Y's 2 kinds (6 O at a mean 2.28 Å in the crystal) and site 2 of Y's 2 kinds (6 O at a mean 2.28 Å in the crystal); never the lowest charge", "HSE06": -97.7, "DD-PBE0": -98.7, "r²SCAN": -99.7, "PBEsol": -90.7}, {"member": "Zr_Y, S = 1/2", "note": "on site 1 of Y's 2 kinds (6 O at a mean 2.28 Å in the crystal) and site 2 of Y's 2 kinds (6 O at a mean 2.28 Å in the crystal); a small coupling of Zr is rough; never the lowest charge", "HSE06": -123.0, "DD-PBE0": -124.0, "r²SCAN": -126.0, "PBEsol": -116.0}], "agreement": {"margin": 1.0, "all methods": {"on_each_member's_sign": {"agree": 8, "disagree": 0}, "on_each_pair's_order": {"agree": 25, "disagree": 0, "too_close_to_tell": 3}}, "DD-PBE0 against HSE06": {"on_each_member's_sign": {"agree": 8, "disagree": 0}, "on_each_pair's_order": {"agree": 25, "disagree": 0, "too_close_to_tell": 3}, "mean_difference": -1.15, "mean_absolute_difference_as_percent_of_the_mean_size": 1.1, "mean_absolute_difference_in_changes_between_members_as_percent_of_their_mean_size": 1.7}, "r²SCAN against HSE06": {"on_each_member's_sign": {"agree": 8, "disagree": 0}, "on_each_pair's_order": {"agree": 25, "disagree": 0, "too_close_to_tell": 3}, "mean_difference": -6.62, "mean_absolute_difference_as_percent_of_the_mean_size": 5.3, "mean_absolute_difference_in_changes_between_members_as_percent_of_their_mean_size": 11.0}, "PBEsol against HSE06": {"on_each_member's_sign": {"agree": 8, "disagree": 0}, "on_each_pair's_order": {"agree": 25, "disagree": 0, "too_close_to_tell": 3}, "mean_difference": 14.8, "mean_absolute_difference_as_percent_of_the_mean_size": 13.4, "mean_absolute_difference_in_changes_between_members_as_percent_of_their_mean_size": 33.4}}}, {"quantity": "the principal hyperfine coupling of ⁸⁹Y, for the shell and along the axis where it's largest in HSE06, in MHz", "methods_and_checks": ["These are calculated by DFT in VASP, in HSE06, a dielectric-dependent PBE0, r²SCAN and PBEsol, all at HSE06's static structure, with no spin–orbit coupling. Even in the hybrids, a small isotropic part can be off by tens of per cent or more for that reason, as each record's tests on radicals show. Each cell has one k-point. For the same spin density a coupling goes as 1/S. Against measured couplings, HSE06's median error in size was 7% for nuclei other than transition-metal guests' own, which passed our check, and 39% for those, which missed it: d³ and d⁵ ions were too small, and the d⁷ and d⁸ ions of Co, Ni and Cu too large."], "members": [{"member": "Ca_Y, S = 1/2", "note": "on site 1 of Y's 2 kinds (6 O at a mean 2.28 Å in the crystal) and site 2 of Y's 2 kinds (6 O at a mean 2.28 Å in the crystal)", "HSE06": 8.85, "DD-PBE0": 8.91, "r²SCAN": 9.01, "PBEsol": 7.34}, {"member": "F_O, S = 1/2", "note": "on site 2 of Y's 2 kinds (6 O at a mean 2.28 Å in the crystal); never the lowest charge", "HSE06": -8.35, "DD-PBE0": -8.31, "r²SCAN": -9.13, "PBEsol": -9.99}, {"member": "Ge_Y, S = 1/2", "note": "on site 1 of Y's 2 kinds (6 O at a mean 2.28 Å in the crystal) and site 2 of Y's 2 kinds (6 O at a mean 2.28 Å in the crystal); never the lowest charge", "HSE06": -8.67, "DD-PBE0": -8.63, "r²SCAN": -9.59, "PBEsol": -10.6}, {"member": "H_i, S = 1/2", "note": "on site 2 of Y's 2 kinds (6 O at a mean 2.28 Å in the crystal); never the lowest charge", "HSE06": -8.95, "DD-PBE0": -8.91, "r²SCAN": -9.85, "PBEsol": -10.7}, {"member": "Hf_Y, S = 1/2", "note": "on site 1 of Y's 2 kinds (6 O at a mean 2.28 Å in the crystal) and site 2 of Y's 2 kinds (6 O at a mean 2.28 Å in the crystal); never the lowest charge", "HSE06": -8.6, "DD-PBE0": -8.53, "r²SCAN": -9.34, "PBEsol": -10.3}, {"member": "N_O, S = 1/2", "note": "on site 2 of Y's 2 kinds (6 O at a mean 2.28 Å in the crystal)", "HSE06": -8.33, "DD-PBE0": -8.6, "r²SCAN": -7.83, "PBEsol": -4.49}, {"member": "Si_Y, S = 1/2", "note": "on site 1 of Y's 2 kinds (6 O at a mean 2.28 Å in the crystal) and site 2 of Y's 2 kinds (6 O at a mean 2.28 Å in the crystal); never the lowest charge", "HSE06": -8.62, "DD-PBE0": -8.56, "r²SCAN": -9.74, "PBEsol": -10.6}, {"member": "Zr_Y, S = 1/2", "note": "on site 1 of Y's 2 kinds (6 O at a mean 2.28 Å in the crystal) and site 2 of Y's 2 kinds (6 O at a mean 2.28 Å in the crystal); a small coupling of Zr is rough; never the lowest charge", "HSE06": -8.66, "DD-PBE0": -8.61, "r²SCAN": -9.41, "PBEsol": -10.4}], "agreement": {"margin": 1.0, "all methods": {"on_each_member's_sign": {"agree": 8, "disagree": 0}, "on_each_pair's_order": {"agree": 7, "disagree": 0, "too_close_to_tell": 21}}, "DD-PBE0 against HSE06": {"on_each_member's_sign": {"agree": 8, "disagree": 0}, "on_each_pair's_order": {"agree": 7, "disagree": 0, "too_close_to_tell": 21}, "mean_difference": 0.0112, "mean_absolute_difference_as_percent_of_the_mean_size": 0.9, "mean_absolute_difference_in_changes_between_members_as_percent_of_their_mean_size": 2.0}, "r²SCAN against HSE06": {"on_each_member's_sign": {"agree": 8, "disagree": 0}, "on_each_pair's_order": {"agree": 7, "disagree": 0, "too_close_to_tell": 21}, "mean_difference": -0.569, "mean_absolute_difference_as_percent_of_the_mean_size": 8.5, "mean_absolute_difference_in_changes_between_members_as_percent_of_their_mean_size": 13.6}, "PBEsol against HSE06": {"on_each_member's_sign": {"agree": 8, "disagree": 0}, "on_each_pair's_order": {"agree": 7, "disagree": 0, "too_close_to_tell": 21}, "mean_difference": -1.05, "mean_absolute_difference_as_percent_of_the_mean_size": 23.3, "mean_absolute_difference_in_changes_between_members_as_percent_of_their_mean_size": 34.0}}}]}